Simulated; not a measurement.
{"series": "Wet etching of SiF₃–OSiH₃ by H₃PO₄", "what_changes": "the number of explicit waters", "about": "These values are gathered from the members' own records, and the series may have further members that aren't given here. A pair of members is compared in the methods that have both. The methods disagree on it if two put it in opposite orders, each by more than any stated margin, and it's otherwise too close to tell if one is within that margin. Signs are counted likewise. A percentage is null where the mean size is within the margin. Agreement between methods doesn't show that they're right.", "quantities": [{"quantity": "the free-energy barrier at 25 °C, in kJ/mol, as the largest rise from the separate reactants, their complex or an intermediate", "methods_and_checks": ["Each cluster is a free molecule, whose name gives the bond that breaks after a dash, or as atoms 1 and 2 of its SMILES, and one step's rate isn't a film's etch rate. The functionals' values are def2-TZVPD single points by PySCF 2.15.1, in SMD water unless another continuum is named, on B3LYP-D4's structures, which a learned potential proposed, and with B3LYP-D4's vibrations. Any CCSD(T) is Psi4 1.11's DLPNO, with MP2's correction to the basis limit and ωB97M-V's solvation. The separate reactants are the cluster alone, and the etchant with its waters, each at 1 mol/L but for water, which is pure. Every method's barrier is along the path whose top is the lowest found by ωB97M-V, though it may start from a minimum beside that path, and every method's highest free energy is on that same path, which needn't be the lowest by the other methods. These calculations missed their check against measurements. ωB97M-V's barriers are 13 kJ/mol (17%) off on average for molecules in water, and order 49 of 53 clearly different pairs rightly, but its differences are about as far off as the measured ones are large. Against films' etch rates it's 27 kJ/mol (30%) off for Si, Ge and their compounds, and 44 (54%) too low for metals' oxides. It orders only 24 of 35 clear pairs of films rightly, and wrongly makes nitride faster than silica in dilute HF, and Ge slower than Si in H₂O₂."], "members": [{"member": "no further water molecules", "note": "Associative.", "ωB97M-V": 56.0, "PBE0-D3(BJ)": 57.3, "r²SCAN-D4": 53.5, "LC-ωPBE-D3(BJ)": 58.3, "CCSD(T)": 62.0, "ωB97M-V in C-PCM": 55.9}, {"member": "1 further water molecule", "note": "Associative.", "ωB97M-V": 54.4, "PBE0-D3(BJ)": 62.7, "r²SCAN-D4": 55.6, "LC-ωPBE-D3(BJ)": 55.3, "CCSD(T)": 70.7, "ωB97M-V in C-PCM": 54.9}, {"member": "2 further water molecules", "note": "Associative.", "ωB97M-V": 53.4, "PBE0-D3(BJ)": 57.2, "r²SCAN-D4": 49.2, "LC-ωPBE-D3(BJ)": 54.1, "ωB97M-V in C-PCM": 66.9}, {"member": "3 further water molecules", "note": "Associative.", "ωB97M-V": 49.6, "PBE0-D3(BJ)": 52.0, "r²SCAN-D4": 42.1, "LC-ωPBE-D3(BJ)": 48.5, "ωB97M-V in C-PCM": 56.8}, {"member": "4 further water molecules", "note": "Associative.", "ωB97M-V": 38.5, "PBE0-D3(BJ)": 46.9, "r²SCAN-D4": 42.1, "LC-ωPBE-D3(BJ)": 39.4, "ωB97M-V in C-PCM": 48.9}, {"member": "6 further water molecules", "note": "Associative.", "ωB97M-V": 42.6, "PBE0-D3(BJ)": 48.0, "r²SCAN-D4": 39.2, "LC-ωPBE-D3(BJ)": 46.9, "ωB97M-V in C-PCM": 58.5}]}, {"quantity": "the path's highest free energy above the separate reactants at 25 °C, in kJ/mol", "methods_and_checks": ["Each cluster is a free molecule, whose name gives the bond that breaks after a dash, or as atoms 1 and 2 of its SMILES, and one step's rate isn't a film's etch rate. The functionals' values are def2-TZVPD single points by PySCF 2.15.1, in SMD water unless another continuum is named, on B3LYP-D4's structures, which a learned potential proposed, and with B3LYP-D4's vibrations. Any CCSD(T) is Psi4 1.11's DLPNO, with MP2's correction to the basis limit and ωB97M-V's solvation. The separate reactants are the cluster alone, and the etchant with its waters, each at 1 mol/L but for water, which is pure. Every method's barrier is along the path whose top is the lowest found by ωB97M-V, though it may start from a minimum beside that path, and every method's highest free energy is on that same path, which needn't be the lowest by the other methods. These calculations missed their check against measurements. ωB97M-V's barriers are 13 kJ/mol (17%) off on average for molecules in water, and order 49 of 53 clearly different pairs rightly, but its differences are about as far off as the measured ones are large. Against films' etch rates it's 27 kJ/mol (30%) off for Si, Ge and their compounds, and 44 (54%) too low for metals' oxides. It orders only 24 of 35 clear pairs of films rightly, and wrongly makes nitride faster than silica in dilute HF, and Ge slower than Si in H₂O₂."], "members": [{"member": "no further water molecules", "ωB97M-V": 56.0, "PBE0-D3(BJ)": 57.3, "r²SCAN-D4": 53.5, "LC-ωPBE-D3(BJ)": 58.3, "CCSD(T)": 62.0, "ωB97M-V in C-PCM": 55.9}, {"member": "1 further water molecule", "ωB97M-V": 54.4, "PBE0-D3(BJ)": 62.7, "r²SCAN-D4": 55.6, "LC-ωPBE-D3(BJ)": 55.3, "CCSD(T)": 70.7, "ωB97M-V in C-PCM": 54.9}, {"member": "2 further water molecules", "ωB97M-V": 53.4, "PBE0-D3(BJ)": 57.2, "r²SCAN-D4": 49.2, "LC-ωPBE-D3(BJ)": 54.1, "ωB97M-V in C-PCM": 66.9}, {"member": "3 further water molecules", "ωB97M-V": 49.6, "PBE0-D3(BJ)": 52.0, "r²SCAN-D4": 42.1, "LC-ωPBE-D3(BJ)": 48.5, "ωB97M-V in C-PCM": 56.8}, {"member": "4 further water molecules", "ωB97M-V": 38.5, "PBE0-D3(BJ)": 46.9, "r²SCAN-D4": 37.1, "LC-ωPBE-D3(BJ)": 38.4, "ωB97M-V in C-PCM": 48.9}, {"member": "6 further water molecules", "ωB97M-V": 42.2, "PBE0-D3(BJ)": 48.0, "r²SCAN-D4": 37.8, "LC-ωPBE-D3(BJ)": 46.9, "ωB97M-V in C-PCM": 58.5}]}]}